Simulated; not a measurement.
{"material": "F-43m GaP(100) on I-42d CaGeN₂(001)", "family": "junctions of semiconductors and insulators", "design": {"substrate": "CaGeN2", "film": "GaP", "fit": 1}, "method": "One abrupt interface between two stoichiometric slabs in vacuum, at 0 K, with the film strained to the substrate. Indices are on the axes of each space group's standard setting. Each crystal was relaxed beforehand in r²SCAN+rVV10 in VASP. The learned potential PET-MAD ranked its faces and endings, and with D3 chose the arrangement, and but for magnetic metals and some other magnets set the film's thinning and inner displacements and each slab's far face, which DFT holds as they are. r²SCAN+rVV10 in our DFT code (PAW, 480 eV, dipole correction) relaxed up to 6 Å on each side of the interface, and the same atoms of each slab alone, for up to three pairs of endings. The values are those of the pair with the highest work of separation less the cost of its two cuts, which is the potential's less what the bare slabs gain in DFT. Band edges are those of the unstrained bulk crystals in HSE06, plus any spin–orbit shift from r²SCAN in VASP, lined up by the atoms' potentials in each slab's middle, and followed to the interface along any field there.", "check_against_measurements": {"summary": "The valence offsets were compared with published measurements on 103 pairs, whatever face was measured, and the conduction offsets on 40, many of them derived from measured gaps. They were 0.91 and 0.93 eV off (root mean square). Half of the valence offsets were within 0.38 eV, but 19 missed by over 1 eV, and the worst by 3.9 eV. Sorted afterwards, those with a face that is said to be made neutral by a partly filled plane, or with a warning of a field, did no better than predicting no change, and those with a gap of over 6 eV were about 1.2 eV off. The work and the dipole are unchecked. About a fifth of the library was added after this comparison: most of its magnets, ordered alloys and semimetals, every crystal of over 24 atoms, and those with Pr, Nd or a noble gas.", "properties": {"valence offset": {"bar": "missed, with a mean error in a change of 0.92 eV, against a bar of 0.35 and 1.76 for predicting no change", "least_change_taken_as_resolved": "0.95 eV"}, "conduction offset": {"bar": "missed, with a mean error in a change of 0.70 eV, against a bar of 0.35 and 1.42 for predicting no change", "least_change_taken_as_resolved": "0.95 eV"}}}, "known_limit": "Our DFT code often warns that a k-mesh, which is shifted off Γ, lacks the crystal's symmetry. For 107 bulk crystals with that warning, the HSE06 gaps were within 0.1 eV of VASP's. Its effect on the slabs is untested.", "warnings": ["Nothing tests how far the two crystals would react in time, or whether this interface could be grown. Other faces, endings or oxygen contents can give very different values."], "caution": "Some of these results are doubtful; see the notes after them.", "substrate": {"formula": "CaGeN2", "space_group": "I-42d", "lattice_lengths_A": [5.435, 5.435, 7.067], "face": "(001)", "cells_in_the_ending": 1, "outer_planes_before_relaxing": "N, CaGe at 0.9 Å, N₂ at 1.8 Å, CaGe at 2.7 Å (the cut goes through a plane of N₂, and leaves it partly filled, with N)", "on_the_relaxed_bare_face": "each element's outermost atom lies at a depth of 0.0 Å for N, 0.4 Å for Ca and 0.7 Å for Ge", "hse06_gap_eV": 4.01, "r2scan_rvv10_gap_without_spin_orbit_coupling_eV": 3.28, "spin_orbit_coupling_included": true, "bare_ionisation_energy_eV": 5.29, "bare_electron_affinity_eV": 1.28}, "film": {"formula": "GaP", "space_group": "F-43m", "lattice_lengths_A": [5.434, 5.434, 5.434], "face": "(100)", "cells_in_the_ending": 2, "outer_planes_before_relaxing": "P, Ga₂ at 1.4 Å, P₂ at 2.7 Å", "on_the_relaxed_bare_face": "each element's outermost atom lies at a depth of 0.0 Å for P and 1.7 Å for Ga", "note": "The lattice lengths are the unstrained crystal's, and the bare levels the strained film's.", "hse06_gap_eV": 2.21, "r2scan_rvv10_gap_without_spin_orbit_coupling_eV": 1.79, "spin_orbit_coupling_included": true, "bare_ionisation_energy_eV": 6.7, "bare_electron_affinity_eV": 4.48}, "fit": "2 cells of GaP(100) on 1 of CaGeN₂(001), with [001] along [010], in 29.5 Å² and 72 atoms; the film is strained by +0.0% and +0.0% in the plane and +0.0% along its normal", "values": {"valence_offset_eV": 1.13, "conduction_offset_eV": -0.67, "work_of_separation_J_per_m2": 3.15, "shortest_distance_across_A": 1.99, "interface_dipole_eV": 2.54, "alignment": "straddling (type I), with the lower conduction edge in GaP and the higher valence edge in GaP"}, "standard_errors": {}, "definitions": {"valence_offset_eV": "The film's valence edge less the substrate's.", "conduction_offset_eV": "The film's conduction edge less the substrate's.", "work_of_separation_J_per_m2": "The energy to part the interface into two relaxed slabs, with the film still strained.", "shortest_distance_across_A": "The shortest distance between an atom of the substrate and one of the film.", "interface_dipole_eV": "How far joining raises the film's levels against the substrate's, from where a common vacuum level puts them."}, "search": ["the learned potential PET-MAD, with D3's dispersion, relaxed 32 placings of 2 pairs of endings, and has a work of separation of 2.98 J/m² for this one", "CaGeN₂ ends, before relaxing and in one cell of its face, in N, CaGe at 0.9 Å, N₂ at 1.8 Å, CaGe at 2.7 Å (the cut goes through a plane of N₂, and leaves it partly filled, with N)", "GaP(100) is made neutral by a partly filled outer plane, and ends, before relaxing and in 2 cells of its face, in P, Ga₂ at 1.4 Å, P₂ at 2.7 Å"], "other_endings": ["in the same DFT with GaP ending in Ga, P₂ at 1.4 Å, Ga₂ at 2.7 Å, which ranks 1.01 J/m² behind: valence offset +0.92 eV, conduction offset −0.88 eV, dipole +0.93 eV and work of separation 1.78 J/m², with a bare ionisation energy of 5.29 eV for GaP and Ga–N nearest across (its joined cell's furthest atom, of Ga, moved 0.77 Å)"], "bonding": "shortest distance across 1.99 Å (Ga–N, the film's atom first); contacts within 1.17 times their covalent radii and 0.7 Å of both atoms' shortest: Ga–N 6.8 per nm² at 1.99–2.04 Å, P–Ge 3.4 per nm² at 2.27 Å, P–Ca 3.4 per nm² at 2.67 Å", "structure": {"cell_A": [[5.435, 0.0, 0.0], [0.0, 5.435, 0.0], [0.0, 0.0, 51.84]], "symbols": "N Ca Ge N N Ca Ge N N Ca Ge N N Ca Ge N N Ca Ge N N Ca Ge N N Ca Ge N N Ca Ge N N Ca Ge N N Ca Ge N N Ca Ge N P Ga Ga P P Ga Ga P P Ga Ga P P Ga Ga P P Ga Ga P P Ga Ga P P Ga Ga P", "substrate_atoms": 44, "positions_from_the_learned_potential_A": [[0.78, 1.96, 6.69], [2.79, 2.73, 7.08], [0.26, 0.45, 7.37], [4.09, 0.88, 8.17], [1.36, 4.58, 8.08], [0.1, 2.78, 9.02], [2.73, 5.41, 9.04], [3.63, 4.01, 9.86], [1.81, 1.28, 9.99], [5.41, 0.0, 10.82], [2.73, 2.69, 10.81], [1.35, 3.63, 11.66], [4.07, 1.78, 11.73], [2.72, 5.44, 12.58], [0.0, 2.72, 12.58], [0.93, 1.36, 13.46], [4.51, 4.08, 13.46], [2.72, 2.72, 14.35], [0.0, 5.44, 14.35], [4.08, 0.93, 15.23], [1.36, 4.51, 15.23], [0.0, 2.72, 16.11], [2.72, 5.44, 16.11], [3.65, 4.08, 17.0], [1.79, 1.36, 17.0], [0.0, 5.44, 17.88], [2.72, 2.72, 17.88], [1.36, 3.65, 18.76], [4.08, 1.79, 18.76], [2.72, 5.44, 19.65], [0.0, 2.72, 19.65], [0.93, 1.39, 20.55], [4.52, 4.08, 20.55], [2.79, 2.67, 21.5], [0.03, 0.01, 21.41], [4.18, 0.87, 22.45], [1.46, 4.52, 22.16], [0.1, 2.81, 23.04], [2.71, 5.36, 23.21], [3.66, 3.9, 24.0], [1.81, 1.39, 23.97], [5.2, 0.24, 24.76], [2.75, 2.6, 25.03], [3.83, 1.54, 26.19], [3.84, 4.06, 45.15], [4.91, 3.07, 43.45], [2.85, 5.13, 43.46], [3.88, 1.38, 42.17], [1.16, 4.11, 42.17], [5.25, 0.04, 40.79], [2.5, 2.72, 40.8], [3.87, 4.1, 39.45], [1.16, 1.39, 39.42], [5.24, 2.74, 38.09], [2.52, 0.03, 38.09], [3.88, 1.39, 36.73], [1.16, 4.1, 36.73], [5.24, 0.03, 35.37], [2.52, 2.74, 35.37], [3.88, 4.1, 34.01], [1.16, 1.39, 34.01], [5.24, 2.74, 32.65], [2.52, 0.03, 32.65], [3.87, 1.4, 31.27], [1.17, 4.09, 31.33], [5.27, 5.43, 29.98], [2.49, 2.78, 29.9], [3.88, 4.17, 28.6], [1.13, 1.35, 28.6], [5.08, 2.63, 27.3], [2.66, 0.2, 27.2], [1.25, 3.92, 26.1]], "relaxed_positions_A": [[0.78, 1.96, 6.69], [2.79, 2.73, 7.08], [0.26, 0.45, 7.37], [4.09, 0.88, 8.17], [1.36, 4.58, 8.08], [0.1, 2.78, 9.02], [2.73, 5.41, 9.04], [3.63, 4.01, 9.86], [1.81, 1.28, 9.99], [5.41, 0.0, 10.82], [2.73, 2.69, 10.81], [1.35, 3.63, 11.66], [4.07, 1.78, 11.73], [2.72, 5.44, 12.58], [0.0, 2.72, 12.58], [0.93, 1.36, 13.46], [4.51, 4.08, 13.46], [2.72, 2.72, 14.35], [0.0, 5.44, 14.35], [4.08, 0.93, 15.23], [1.36, 4.51, 15.23], [0.0, 2.72, 16.11], [2.72, 5.44, 16.11], [3.65, 4.08, 17.0], [1.79, 1.36, 17.0], [0.0, 5.44, 17.88], [2.72, 2.72, 17.88], [1.36, 3.65, 18.76], [4.08, 1.79, 18.76], [2.72, 5.44, 19.65], [0.0, 2.72, 19.65], [0.93, 1.39, 20.55], [4.52, 4.08, 20.55], [2.79, 2.67, 21.51], [0.03, 0.01, 21.41], [4.18, 0.86, 22.45], [1.46, 4.51, 22.16], [0.1, 2.81, 23.03], [2.71, 5.35, 23.21], [3.67, 3.9, 23.98], [1.8, 1.38, 23.96], [5.2, 0.23, 24.75], [2.75, 2.6, 25.02], [3.83, 1.54, 26.18], [3.84, 4.06, 45.16], [4.91, 3.08, 43.47], [2.85, 5.14, 43.48], [3.88, 1.39, 42.19], [1.16, 4.11, 42.19], [5.25, 0.05, 40.81], [2.5, 2.73, 40.81], [3.87, 4.11, 39.47], [1.16, 1.39, 39.44], [5.23, 2.75, 38.1], [2.52, 0.03, 38.1], [3.87, 1.39, 36.74], [1.16, 4.11, 36.74], [5.23, 0.03, 35.39], [2.52, 2.75, 35.39], [3.87, 4.11, 34.03], [1.16, 1.39, 34.03], [5.23, 2.75, 32.67], [2.52, 0.03, 32.67], [3.87, 1.41, 31.28], [1.17, 4.09, 31.34], [5.26, 5.44, 29.99], [2.48, 2.78, 29.91], [3.88, 4.17, 28.59], [1.13, 1.36, 28.59], [5.07, 2.62, 27.29], [2.66, 0.21, 27.19], [1.26, 3.91, 26.1]], "largest_force_eV_per_A": 0.013}, "notes_on_the_results": {"warnings": ["CaGeN₂'s bare levels, and so the dipole, are those of its partly filled plane, and may be far from a real surface's. So may the line-up, where the crystals hardly bond.", "Alone, the slab of GaP has states deep in its gap, as a face that isn't fully reconstructed does. Its bare levels, the dipole and the work may therefore be far from a real surface's, and so may the line-up where the crystals hardly bond."]}, "run_times": ["structure search with the learned potential PET-MAD and D3 (72 atoms): 204 s on 16 vCPUs (AMD EPYC).", "r²SCAN+rVV10 potentials and edges of a bulk crystal in our DFT code, 2 runs (2 to 8 atoms): 3 to 5 s each on 16 vCPUs (AMD EPYC).", "HSE06 band edges of a bulk crystal in our DFT code, 2 runs (2 to 8 atoms): 8 to 9 s each on 16 vCPUs (Intel Xeon).", "r²SCAN+rVV10 relaxation of a slab in our DFT code, 5 runs (28 to 72 atoms): 25 to 105 s each on 16 vCPUs (AMD EPYC).", "r²SCAN+rVV10 single point of a slab in our DFT code, 5 runs (28 to 72 atoms): 8 to 51 s each on 16 vCPUs (AMD EPYC)."]}